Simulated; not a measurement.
{"series": "On β-ZrF₄(100), one Zr atom takes one CH₃CN after another", "what_changes": "their number", "about": "These values are gathered from the members' own records, and the series may have further members that aren't given here. A pair of members is compared in the methods that have both. The methods disagree on it if two put it in opposite orders, each by more than any stated margin, and it's otherwise too close to tell if one is within that margin. Signs are counted likewise. A percentage is null where the mean size is within the margin. Agreement between methods doesn't show that they're right.", "quantities": [{"quantity": "the energy to take up the last ligand, in eV", "methods_and_checks": ["A model of a step in thermal atomic layer etching. Materials and reagents are varied systematically, so this pair needn't be a known or workable etch. Each value is the energy of its equation's right side less the left, so a large positive one is a very unfavourable step. What isn't in square brackets is a gas. Each gas is the one written molecule, though some would condense or form dimers, as those of Al and Ga do strongly. Plane-wave PAW DFT, with no zero-point terms. Learned potentials proposed the structures, r²SCAN+rVV10 converged them, and any other method is a single point on those. RPBE has no dispersion term, so can put a state that dispersion binds, as it does a large adsorbed molecule, far too high. This sort of step hasn't been checked against measurements on surfaces. With two or more ligands on the atom, one search alone can miss a far lower form. "], "members": [{"member": "1", "note": "[surface] + CH₃CN → [Zr with 1 CH₃CN].", "r²SCAN+rVV10": -1.58, "HSE06-D3(BJ)": -1.49, "rev-vdW-DF2": -1.36, "RPBE": -0.56, "ωB97M-V": -1.57}, {"member": "2", "note": "[Zr with 1 CH₃CN] + CH₃CN → [Zr with 2 CH₃CN].", "r²SCAN+rVV10": -1.02, "HSE06-D3(BJ)": -0.89, "rev-vdW-DF2": -0.83, "RPBE": 0.02, "ωB97M-V": -1.01}], "agreement": {"margin": 0.03, "all methods but RPBE": {"on_each_member's_sign": {"agree": 2, "disagree": 0}, "on_each_pair's_order": {"agree": 1, "disagree": 0}}, "all methods": {"on_each_member's_sign": {"agree": 1, "disagree": 0, "too_close_to_tell": 1}, "on_each_pair's_order": {"agree": 1, "disagree": 0}}, "HSE06-D3(BJ) against r²SCAN+rVV10": {"on_each_member's_sign": {"agree": 2, "disagree": 0}, "on_each_pair's_order": {"agree": 1, "disagree": 0}, "mean_difference": 0.11, "mean_absolute_difference_as_percent_of_the_mean_size": 8.5, "mean_absolute_difference_in_changes_between_members_as_percent_of_their_mean_size": 7.1}, "rev-vdW-DF2 against r²SCAN+rVV10": {"on_each_member's_sign": {"agree": 2, "disagree": 0}, "on_each_pair's_order": {"agree": 1, "disagree": 0}, "mean_difference": 0.205, "mean_absolute_difference_as_percent_of_the_mean_size": 15.8, "mean_absolute_difference_in_changes_between_members_as_percent_of_their_mean_size": 5.4}, "ωB97M-V against r²SCAN+rVV10": {"on_each_member's_sign": {"agree": 2, "disagree": 0}, "on_each_pair's_order": {"agree": 1, "disagree": 0}, "mean_difference": 0.01, "mean_absolute_difference_as_percent_of_the_mean_size": 0.8, "mean_absolute_difference_in_changes_between_members_as_percent_of_their_mean_size": 0.0}, "RPBE against r²SCAN+rVV10": {"on_each_member's_sign": {"agree": 1, "disagree": 0, "too_close_to_tell": 1}, "on_each_pair's_order": {"agree": 1, "disagree": 0}, "mean_difference": 1.03, "mean_absolute_difference_as_percent_of_the_mean_size": 79.2, "mean_absolute_difference_in_changes_between_members_as_percent_of_their_mean_size": 3.6}}}, {"quantity": "the energy for the atom to leave with its ligands, in eV", "methods_and_checks": ["A model of a step in thermal atomic layer etching. Materials and reagents are varied systematically, so this pair needn't be a known or workable etch. Each value is the energy of its equation's right side less the left, so a large positive one is a very unfavourable step. What isn't in square brackets is a gas. Each gas is the one written molecule, though some would condense or form dimers, as those of Al and Ga do strongly. Plane-wave PAW DFT, with no zero-point terms. Learned potentials proposed the structures, r²SCAN+rVV10 converged them, and any other method is a single point on those. RPBE has no dispersion term, so can put a state that dispersion binds, as it does a large adsorbed molecule, far too high. This sort of step hasn't been checked against measurements on surfaces. With two or more ligands on the atom, one search alone can miss a far lower form. "], "members": [{"member": "1", "note": "[Zr with 1 CH₃CN] → [vacancy] + ZrF₄(CH₃CN).", "r²SCAN+rVV10": 4.22, "HSE06-D3(BJ)": 3.83, "rev-vdW-DF2": 3.22, "RPBE": 0.74, "ωB97M-V": 4.27}, {"member": "2", "note": "[Zr with 2 CH₃CN] → [vacancy] + ZrF₄(CH₃CN)₂.", "r²SCAN+rVV10": 4.73, "HSE06-D3(BJ)": 4.29, "rev-vdW-DF2": 3.63, "RPBE": 0.57, "ωB97M-V": 4.79}], "agreement": {"margin": 0.03, "all methods but RPBE": {"on_each_member's_sign": {"agree": 2, "disagree": 0}, "on_each_pair's_order": {"agree": 1, "disagree": 0}}, "all methods": {"on_each_member's_sign": {"agree": 2, "disagree": 0}, "on_each_pair's_order": {"agree": 0, "disagree": 1}}, "HSE06-D3(BJ) against r²SCAN+rVV10": {"on_each_member's_sign": {"agree": 2, "disagree": 0}, "on_each_pair's_order": {"agree": 1, "disagree": 0}, "mean_difference": -0.415, "mean_absolute_difference_as_percent_of_the_mean_size": 9.3, "mean_absolute_difference_in_changes_between_members_as_percent_of_their_mean_size": 9.8}, "rev-vdW-DF2 against r²SCAN+rVV10": {"on_each_member's_sign": {"agree": 2, "disagree": 0}, "on_each_pair's_order": {"agree": 1, "disagree": 0}, "mean_difference": -1.05, "mean_absolute_difference_as_percent_of_the_mean_size": 23.5, "mean_absolute_difference_in_changes_between_members_as_percent_of_their_mean_size": 19.6}, "ωB97M-V against r²SCAN+rVV10": {"on_each_member's_sign": {"agree": 2, "disagree": 0}, "on_each_pair's_order": {"agree": 1, "disagree": 0}, "mean_difference": 0.055, "mean_absolute_difference_as_percent_of_the_mean_size": 1.2, "mean_absolute_difference_in_changes_between_members_as_percent_of_their_mean_size": 2.0}, "RPBE against r²SCAN+rVV10": {"on_each_member's_sign": {"agree": 2, "disagree": 0}, "on_each_pair's_order": {"agree": 0, "disagree": 1}, "mean_difference": -3.82, "mean_absolute_difference_as_percent_of_the_mean_size": 85.4, "mean_absolute_difference_in_changes_between_members_as_percent_of_their_mean_size": 133.3}}}, {"quantity": "the energy of the whole removal from this site, in eV", "methods_and_checks": ["A model of a step in thermal atomic layer etching. Materials and reagents are varied systematically, so this pair needn't be a known or workable etch. Each value is the energy of its equation's right side less the left, so a large positive one is a very unfavourable step. What isn't in square brackets is a gas. Each gas is the one written molecule, though some would condense or form dimers, as those of Al and Ga do strongly. Plane-wave PAW DFT, with no zero-point terms. Learned potentials proposed the structures, r²SCAN+rVV10 converged them, and any other method is a single point on those. RPBE has no dispersion term, so can put a state that dispersion binds, as it does a large adsorbed molecule, far too high. This sort of step hasn't been checked against measurements on surfaces. With two or more ligands on the atom, one search alone can miss a far lower form. "], "members": [{"member": "1", "note": "[surface] + CH₃CN → [vacancy] + ZrF₄(CH₃CN).", "r²SCAN+rVV10": 2.64, "HSE06-D3(BJ)": 2.35, "rev-vdW-DF2": 1.86, "RPBE": 0.18, "ωB97M-V": 2.7}, {"member": "2", "note": "[surface] + 2 CH₃CN → [vacancy] + ZrF₄(CH₃CN)₂.", "r²SCAN+rVV10": 2.14, "HSE06-D3(BJ)": 1.91, "rev-vdW-DF2": 1.45, "RPBE": 0.03, "ωB97M-V": 2.21}], "agreement": {"margin": 0.03, "all methods but RPBE": {"on_each_member's_sign": {"agree": 2, "disagree": 0}, "on_each_pair's_order": {"agree": 1, "disagree": 0}}, "all methods": {"on_each_member's_sign": {"agree": 1, "disagree": 0, "too_close_to_tell": 1}, "on_each_pair's_order": {"agree": 1, "disagree": 0}}, "HSE06-D3(BJ) against r²SCAN+rVV10": {"on_each_member's_sign": {"agree": 2, "disagree": 0}, "on_each_pair's_order": {"agree": 1, "disagree": 0}, "mean_difference": -0.26, "mean_absolute_difference_as_percent_of_the_mean_size": 10.9, "mean_absolute_difference_in_changes_between_members_as_percent_of_their_mean_size": 12.0}, "rev-vdW-DF2 against r²SCAN+rVV10": {"on_each_member's_sign": {"agree": 2, "disagree": 0}, "on_each_pair's_order": {"agree": 1, "disagree": 0}, "mean_difference": -0.735, "mean_absolute_difference_as_percent_of_the_mean_size": 30.8, "mean_absolute_difference_in_changes_between_members_as_percent_of_their_mean_size": 18.0}, "ωB97M-V against r²SCAN+rVV10": {"on_each_member's_sign": {"agree": 2, "disagree": 0}, "on_each_pair's_order": {"agree": 1, "disagree": 0}, "mean_difference": 0.065, "mean_absolute_difference_as_percent_of_the_mean_size": 2.7, "mean_absolute_difference_in_changes_between_members_as_percent_of_their_mean_size": 2.0}, "RPBE against r²SCAN+rVV10": {"on_each_member's_sign": {"agree": 1, "disagree": 0, "too_close_to_tell": 1}, "on_each_pair's_order": {"agree": 1, "disagree": 0}, "mean_difference": -2.29, "mean_absolute_difference_as_percent_of_the_mean_size": 95.6, "mean_absolute_difference_in_changes_between_members_as_percent_of_their_mean_size": 70.0}}}, {"quantity": "the energy of the whole removal from the bulk crystal, in eV", "methods_and_checks": ["A model of a step in thermal atomic layer etching. Materials and reagents are varied systematically, so this pair needn't be a known or workable etch. Each value is the energy of its equation's right side less the left, so a large positive one is a very unfavourable step. What isn't in square brackets is a gas. Each gas is the one written molecule, though some would condense or form dimers, as those of Al and Ga do strongly. Plane-wave PAW DFT, with no zero-point terms. Learned potentials proposed the structures, r²SCAN+rVV10 converged them, and any other method is a single point on those. RPBE has no dispersion term, so can put a state that dispersion binds, as it does a large adsorbed molecule, far too high. This sort of step hasn't been checked against measurements on surfaces. With two or more ligands on the atom, one search alone can miss a far lower form. "], "members": [{"member": "1", "note": "[Zr's share of the crystal] + CH₃CN → ZrF₄(CH₃CN).", "r²SCAN+rVV10": 1.78, "HSE06-D3(BJ)": 1.53, "rev-vdW-DF2": 1.18, "RPBE": -0.09, "ωB97M-V": 1.83}, {"member": "2", "note": "[Zr's share of the crystal] + 2 CH₃CN → ZrF₄(CH₃CN)₂.", "r²SCAN+rVV10": 1.28, "HSE06-D3(BJ)": 1.1, "rev-vdW-DF2": 0.77, "RPBE": -0.25, "ωB97M-V": 1.34}], "agreement": {"margin": 0.03, "all methods but RPBE": {"on_each_member's_sign": {"agree": 2, "disagree": 0}, "on_each_pair's_order": {"agree": 1, "disagree": 0}}, "all methods": {"on_each_member's_sign": {"agree": 0, "disagree": 2}, "on_each_pair's_order": {"agree": 1, "disagree": 0}}, "HSE06-D3(BJ) against r²SCAN+rVV10": {"on_each_member's_sign": {"agree": 2, "disagree": 0}, "on_each_pair's_order": {"agree": 1, "disagree": 0}, "mean_difference": -0.215, "mean_absolute_difference_as_percent_of_the_mean_size": 14.1, "mean_absolute_difference_in_changes_between_members_as_percent_of_their_mean_size": 14.0}, "rev-vdW-DF2 against r²SCAN+rVV10": {"on_each_member's_sign": {"agree": 2, "disagree": 0}, "on_each_pair's_order": {"agree": 1, "disagree": 0}, "mean_difference": -0.555, "mean_absolute_difference_as_percent_of_the_mean_size": 36.3, "mean_absolute_difference_in_changes_between_members_as_percent_of_their_mean_size": 18.0}, "ωB97M-V against r²SCAN+rVV10": {"on_each_member's_sign": {"agree": 2, "disagree": 0}, "on_each_pair's_order": {"agree": 1, "disagree": 0}, "mean_difference": 0.055, "mean_absolute_difference_as_percent_of_the_mean_size": 3.6, "mean_absolute_difference_in_changes_between_members_as_percent_of_their_mean_size": 2.0}, "RPBE against r²SCAN+rVV10": {"on_each_member's_sign": {"agree": 0, "disagree": 2}, "on_each_pair's_order": {"agree": 1, "disagree": 0}, "mean_difference": -1.7, "mean_absolute_difference_as_percent_of_the_mean_size": 111.1, "mean_absolute_difference_in_changes_between_members_as_percent_of_their_mean_size": 68.0}}}]}